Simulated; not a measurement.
{"formula": "MgSb2S4", "space_group": "C2/m", "property": "dielectric response", "method": {"name": "r²SCAN perturbation theory for the field, and r²SCAN+rVV10 finite displacements for the vibrations, at 0 K", "program": "dft", "known_error": "In our tests against measurements, in r²SCAN, electronic permittivities of main-group and closed-shell compounds were typically 4% too high (65 crystals), and static ones under 20 were 4% off (85, mostly measured at room temperature)."}, "notes": ["In our tests on crystals that have gaps under 1.5 eV and no Pb or Bi, the electronic permittivity was up to 40% off.", "The indices and the reflectance, at normal incidence, hold well below the gap and above the vibrations, and the polarisability is by Clausius and Mossotti's relation. A single permittivity is a mean over directions, and the single index and the reflectance follow from the mean electronic permittivity. The principal indices are listed lowest first, and the birefringence is their spread.", "Tensors have x along a and y in the plane of a and b, and a Born tensor is that of the atom at its site's listed position, with a row for each direction of the field. An element's sites are numbered in the structure's order.", "The listed frequencies are harmonic, at Γ and transverse, with each degenerate set given once. Stability away from Γ wasn't calculated.", "The values leave out spin–orbit coupling.", "The remaining notes are on the crystal's structure and ground state.", "The gap in r²SCAN+rVV10 is typically 20 to 30% too narrow, by our tests."], "values": {"static_permittivity": 17.4, "electronic_permittivity": 6.54, "ionic_permittivity": 10.8, "refractive_index": 2.56, "principal_refractive_indices": [2.197, 2.578, 2.853], "birefringence": 0.656, "reflectance_below_the_gap": 0.192, "electronic_polarisability_Å3_per_formula_unit": 28.0, "static_permittivity_tensor": [[12.0, 0, -4.3], [0, 28.1, 0], [-4.3, 0, 12.1]], "electronic_permittivity_tensor": [[5.49, 0, -0.88], [0, 8.14, 0], [-0.88, 0, 5.99]], "born_charges_e": [{"site": "Mg", "mean": 2.34, "tensor": [[3.3, 0, 0.74], [0, 2.51, 0], [0.55, 0, 1.2]]}, {"site": "Sb", "mean": 3.43, "tensor": [[1.91, 0, -1.12], [0, 5.01, 0], [-0.93, 0, 3.38]]}, {"site": "S1", "mean": -2.32, "tensor": [[-1.41, 0, 0.21], [0, -3.71, 0], [0.48, 0, -1.83]]}, {"site": "S2", "mean": -2.28, "tensor": [[-2.14, 0, 0.54], [0, -2.55, 0], [0.18, 0, -2.15]]}], "infrared_active_frequencies_cm-1": [102, 112, 207, 207, 253, 262, 272, 300, 336], "permittivity_that_each_adds": [2.34, 3.79, 2.62, 0.09, 0.91, 0.25, 0.25, 0.48, 0.12], "other_optical_frequencies_cm-1": [58, 74, 109, 189, 199, 224, 273, 294, 312], "highest_polar_longitudinal_frequency_cm-1": 360}, "structure": {"cell": {"a": 12.53, "b": 3.787, "c": 8.035, "beta": 108.56}, "sites": [["Mg", "2a", 0, 0, 0], ["Sb", "4i", 0.2471, 0, 0.7596], ["S", "4i", 0.1374, 0, 0.3163], ["S", "4i", 0.377, 0, 0.0636]], "relaxed_in": "r²SCAN+rVV10", "starting_structure": "a guess, made by putting other elements into another crystal's structure, and relaxing or resizing it with learned potentials"}, "ground_state": {"method": "r²SCAN+rVV10", "program": "dft", "energy_above_hull_meV_per_atom": 9, "magnetic_order": "none"}, "notes_on_the_results": {"notes": ["Of the 10.8 that the ions add to the mean permittivity, 3.79 comes from the vibration at 112 cm⁻¹ (kinetic energy 49% S, 32% Sb and 19% Mg), 2.62 from that at 207 cm⁻¹ (74% S and 21% Mg) and 2.34 from that at 102 cm⁻¹ (51% S, 25% Sb and 24% Mg). The polar vibrations' mean frequency, weighted by what each adds and taken over inverse squares, is 132 cm⁻¹.", "The lowest optical vibration's kinetic energy is 92% Sb, and the highest one's 77% S and 17% Sb.", "The structure's symmetry forbids piezoelectricity."]}, "run_times": {"this_property": ["r²SCAN+rVV10 finite-difference Γ-point phonons with their ground state (7 atoms, 108 k-points): 32 s on 16 vCPUs (AMD EPYC).", "r²SCAN DFPT permittivity and Born charges with their ground state (7 atoms, 108 k-points, further k-points of its own for the field's response): 15 s on 16 vCPUs (AMD EPYC).", "Together these used 13 vCPU-minutes."]}}